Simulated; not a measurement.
{"film": "amorphous Ga–Zn oxide (Ga:Zn = 1:2)", "defect": "one Cl in place of an O", "series": "Cl atoms in place of O in amorphous Ga–Zn oxide (Ga:Zn = 1:2), from site to site", "method": "Plane-wave PAW DFT in our DFT code, at the one k-point (¼, ¼, ¼) and at the film's own fixed lattice. r²SCAN found the structures, with the middle of a smooth cutoff at 330 eV in the searches and then at 540 eV. HSE06, DD-PBE0 and HISS are single points at those structures, at 510 eV. DD-PBE0 has 1/ε∞ = 0.302 of exact exchange, by the film's calculated ε∞, and HISS is a double range-separated hybrid. An even number of electrons was relaxed without spin, and then tested for a lower magnetic state in r²SCAN, but not in the hybrids. \"HSE06, relaxed\" is no single point, but has each structure converged again in HSE06. At each charge DFT relaxed starting structures about the site. Where a first round of those gave a form of the wanted sort, with an even number of electrons, a learned potential proposed more. The lowest form of that sort was taken, which needn't be the lowest in the cell. Where hops were searched, it then settled, step by step, into any lower minimum that it reaches with its charge kept, either over less than 0.2 eV or, if that minimum is no hop away, by a way no higher than its lowest hop. The film wasn't annealed about it. At +1 it's the ion Cl⁻ at the chosen O's site, or within 2.5 Å of it. At −1, r²SCAN searched for a form that traps two further electrons on metals, of which one lies within 4.2 Å of that site or of the ion. Where there is none, or the level (+1/−1) lies over the conduction edge, it's a shallow donor as far as this search shows, and any such trap is at most metastable. Its starts had the ion at or beside its site, so that form and level are for an ion that has had no time to diffuse away. Parting into a neutral vacancy and a distant ion is often lower, and is estimated apart, where both were calculated. That adds the vacancy's formation energy to that of the added ion that is its cell's lowest in r²SCAN, with no interaction or barrier. Charge 0 wasn't searched, since all three traps of one electron that we tested gave it to the band in a larger cell. A hop moves the defect by over 1.5 Å, or changes which anions are bonded to each other. It keeps its charge all the way, and in r²SCAN has a barrier back of at least 0.15 eV. Ways on which the charge leaves for a band weren't aimed at, and don't count. A move of under 2.5 Å counts only if the ion both loses a metal and gains one. Changing places with an O was hardly searched. A hop may only cross the void that it's in, and leaving that can take several times as much, so the lowest doesn't show how mobile it is. Its hops were aimed at places between the film's atoms. Most leave its own site vacant, though an O may move in. Those by way of a second vacancy, which may be far lower, weren't searched. A hop's barrier is r²SCAN's highest saddle over the start, with no zero-point energy or correction for images. Where it has several, those within 0.1 eV of that one were tested too, and some lower ones, as where its prefactor is large. Its rate adds the waiting time over any of them that lengthens the wait by a quarter or more in some method. An untested one may still be the slowest. A rate is along that one way, and counts no time in any minimum but the start. A hop's end may fall further. A single hop may be undone, so these aren't the activation energies of diffusion. Climbing-image nudged elastic bands (NEBs) ran towards the likeliest neighbouring minima. A saddle was sought at each hump, and any that converged was relaxed down both sides, until saddles, or NEBs with no hump, joined the two ends, or a few rounds had run. The lowest hops found are given, with each sort of end in turn. Rates are from harmonic transition-state theory with quantum modes and no thermal expansion, times Skodje and Truhlar's tunnelling factor for a parabolic barrier. A prefactor is one saddle's rate divided by exp(−barrier/kT), so it includes the zero-point energy, which the barrier leaves out. Every method's rate has r²SCAN's prefactor, in which any other mode within 15 cm⁻¹ of zero counts as 15. The modes are the whole cell's, at the lower cutoff. Structures and charges are r²SCAN's. A way that was still unjoined after a few rounds of NEBs was dropped, unless those put it under every joined hop, in which case more were run. In, Ga and Zn count as bonded to O, F or N within 2.65, 2.35 and 2.5 Å, and to Cl within 0.35 more. Two anions are bonded within 2.1 Å, or 2.3 with Cl. A metal's count of O leaves out an added O₂. Its bond to O is broken or made if it passes that length by 0.15 Å on both sides.", "film's_making": "The film is modelled by 7 cubic, periodic and stoichiometric cells of 156 atoms, with no surface and no hydrogen of their own. A learned potential cooled each from a melt, at 30 K/ps from 1,900 to 700 K, at no pressure. Most compositions were cooled more slowly, but those like this one then tend to crystallise. 1 more of this film's cells was dropped for beginning to crystallise. r²SCAN relaxed the cells to zero pressure, though a cube keeps a shear stress of about 1 GPa, and aged them: it put a vacancy (neutral, and +2) or a proton at each O, or a hydride beside each metal atom, relaxed, undid that and relaxed again, and kept any form that was over 0.04 eV lower with no O–O or metal–metal bond. A wider search can still find lower ones. A sputtered or ALD film isn't made so, and its structure may differ.", "known_errors": "At 14 sites of seven such defects in two compositions, r²SCAN's search was repeated with about twice the starts and paths. Two, of F and Cl in an O's place, found lower starts and hadn't ended. Of the others' 14 lowest barriers, eight stayed within 0.05 eV, and six fell, by 3 to 23%, so a lower hop is often missed. Converged again in cells four times as large, in r²SCAN at the lower cutoff, 13 barriers moved by 0.06 eV (root mean square; 4% of their mean), and one of them by about 20%. Another, which moves 26 atoms, didn't converge there. At the same structures, 94 r²SCAN barriers, none of them O₂'s, differed in VASP by 0.05 eV (root mean square; 4% of their mean), and the oxide ion's by 9%. Against the RPA at the same structures, 131 barriers of F, Cl, N₂ and the oxide ion differed by 8% in r²SCAN, 4% in HSE06, 5% in DD-PBE0 and 14% in HISS (root mean squares, over their mean of 1.3 eV). These defects' prefactors weren't tested, and nor was the harmonic approximation.", "lab_check": "We know of no measured barrier or rate that is surely this defect's, so these values are unchecked.", "cell": {"atoms": "Ga24 Zn48 O84", "side_Å": 12.67, "film's_density_g/cm³": 5.14}, "site": "cell 5, site 116 (Ga2Zn), an O that was chosen at random, apart from its cell's others", "charges": [{"charge": "+1", "start": {"it_is": "a chloride ion", "its_anions": [{"atom": "Cl", "its_metals_(and_how_many_O_each_has)": "Ga at 2.28 Å (4 O), Ga at 2.44 Å (4 O), Zn at 2.71 Å (4 O)", "Bader_charge_e": -0.66}]}, "search": "18 relaxations at neighbouring places, 22 NEBs and 13 saddles, some of which may be the same", "hops": [{"hop": "Cl moves to another place", "its_move_Å": 5.22, "its_metals": {"kept": "none", "lost": "Ga2Zn", "gained": "GaZn2"}, "from_its_site_at_the_start_and_the_end_Å": [0.6, 4.7], "an_O_ends_within_1_Å_of_where_it_was": false, "saddles_on_the_way": 2, "film's_change": {"furthest_move": "Cl by 5.22 Å", "move_over_0.5_Å": "1 Cl, 4 O and 1 Zn", "bonds_broken": "2 Zn–O", "bonds_made": "2 Zn–O"}, "saddle": {"its_unstable_mode_moves_most": "Cl", "its_anions": [{"atom": "Cl", "its_metals_(and_how_many_O_each_has)": "Ga at 2.36 Å (3 O), Ga at 2.61 Å (4 O), Ga at 2.68 Å (4 O)", "Bader_charge_e": -0.64}], "atoms_within_3.5_Å_of_the_moving_Cl_xyz": "Cl 0.00 0.00 0.00; Ga 1.83 -1.07 -1.04; Ga -1.33 -1.48 -1.70; Ga 1.60 2.09 0.50; O 0.42 -2.29 -1.48; O 2.77 0.63 0.56; O -2.75 -0.99 -0.55; O 0.53 2.19 1.98; O 1.02 2.58 -1.19; Zn 0.52 0.75 3.18; O 2.14 -0.21 -2.65; O 0.14 -1.29 3.19; Zn -2.73 -1.80 1.19; O -1.21 -3.00 1.28", "imaginary_wavenumber_cm⁻¹": 61}, "end": {"it_is": "a chloride ion", "its_anions": [{"atom": "Cl", "its_metals_(and_how_many_O_each_has)": "Zn at 2.36 Å (3 O), Zn at 2.47 Å (4 O), Ga at 2.57 Å (4 O)", "Bader_charge_e": -0.67}]}, "end_over_the_start_eV": {"r²SCAN": 1.24, "HSE06": 1.33, "DD-PBE0": 1.43, "HISS": 1.57, "HSE06, relaxed": 1.33}, "barrier_eV": {"r²SCAN": 1.98, "HSE06": 2.1, "DD-PBE0": 2.23, "HISS": 2.5, "HSE06, relaxed": 2.1}, "barrier's_range_across_methods": {"eV": 0.53, "percent_of_their_mean": 24}, "zero-point_change_eV": -0.1, "rates": {"100 °C": {"prefactor_THz": 570.0, "log10_of_the_rate_per_second": {"r²SCAN": -12.0, "HSE06": -13.6, "DD-PBE0": -15.4, "HISS": -19.1, "HSE06, relaxed": -13.6}, "range_in_decades": 7.1}, "250 °C": {"prefactor_THz": 390.0, "log10_of_the_rate_per_second": {"r²SCAN": -4.5, "HSE06": -5.6, "DD-PBE0": -6.9, "HISS": -9.5, "HSE06, relaxed": -5.6}, "range_in_decades": 5.1}, "400 °C": {"prefactor_THz": 330.0, "log10_of_the_rate_per_second": {"r²SCAN": -0.3, "HSE06": -1.2, "DD-PBE0": -2.2, "HISS": -4.2, "HSE06, relaxed": -1.2}, "range_in_decades": 3.9}}}], "barriers_of_the_other_hops_that_were_found,_in_r²SCAN_at_the_lower_cutoff_eV": [2.97, 3.59], "notes": ["r²SCAN's search also met a minimum 0.35 eV under the start, with the defect 5.4 Å away and 46 of the atoms moved by over 0.5 Å. That may be a gain of the film's own."]}], "note_on_the_runs": "A run of rough relaxations has up to four, with the time of all and the steps of the longest.", "run_times": ["rough r²SCAN relaxations of a search, in our DFT code, 5 runs (156 atoms): 261 to 1,166 s each on 4 vCPUs (AMD EPYC, Intel Xeon).", "rough r²SCAN bands, with their saddles and descents, in our DFT code, 22 runs (156 atoms): 153 to 8,300 s each on 4 vCPUs (AMD EPYC, AMD EPYC 9755, Intel Xeon).", "r²SCAN saddle search and single point, in our DFT code (156 atoms): 310 s on 8 vCPUs (Intel Xeon 6975P-C).", "single points in HSE06, DD-PBE0, HISS, with the search for lower states, in our DFT code, 2 runs (156 atoms): 37 to 51 s each on one H100.", "HSE06 saddle search and single point, in our DFT code (156 atoms): 23 s on one H100.", "r²SCAN relaxation and single point, in our DFT code (156 atoms): 196 s on 8 vCPUs (Intel Xeon 6975P-C).", "HSE06 relaxation and single point, in our DFT code (156 atoms): 21 s on one H100.", "the whole cell's rough r²SCAN force constants, by finite differences, in our DFT code, 2 runs (156 atoms): 146 to 174 s each on one H100."]}